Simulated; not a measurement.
{"reaction": "Ru(cymene) + GeH4 → RuH(cymene)(GeH3)", "what": "Oxidative addition in the gas: the metal inserts into the Ge–H bond of GeH4.", "abbreviations": {"cymene": "p-cymene, C10H14"}, "about": "One reaction of two uncharged molecules in the gas. The first is a precursor for atomic layer or chemical vapour deposition, a fragment of one or the product of its earlier exchanges, and the other a co-reactant, etchant, by-product or radical that it may meet. Such reactions run where doses overlap, and are only analogues of those on a surface. The reaction was listed by rule, so the same pair may react faster in another way, and its molecules may never have been made. Each is taken as a monomer, though some, such as BH3 and many of Al's, dimerise. Formulas show which atoms are joined, and no multiple bonds.", "method": {"program": "PySCF 2.15.1, in Gaussian basis sets with density fitting. Elements beyond Kr have scalar-relativistic core potentials, and lighter ones no relativity.", "search": "The learned potential OrbMol-v2 searched each molecule's shapes, conformers and spins. It sought the path from random guesses with the bonds half made, and by drawing the free molecules together, and followed each saddle down on both sides. Isomers of one complex are taken to interconvert freely.", "structures": "The lowest few forms of each molecule and the lowest path's saddles were relaxed in ωB97X-D3(BJ), in def2-TZVP with def2-SVP on C and H. So were that path's intermediates, and the reactants' complex and the deepest one where the potential binds them by over 34 kJ/mol, in one whole spin. That functional also gave the harmonic vibrations (by finite differences), the dipoles, the Mayer bond orders and the Hirshfeld charges, whose free atoms are spherical, spin-restricted Hartree–Fock ones. A structure that is marked as repeated is ωB97X-V's instead, as are its vibrations.", "energies": "Single points on those structures in def2-TZVPD, with no counterpoise correction. ωB97M-V is the main method, and each molecule has the spin that is lowest in it. Open shells are unrestricted, and so is a singlet saddle, pair's complex or molecule with a partly filled d shell, where ωB97X-D3(BJ) finds that lower. Those states were tested for stability only in that functional, from which the others start. The d⁰ molecules of Cr, Ru and Os were tested too, unless a doubt says otherwise, but are taken as open shells only where all four functionals prefer that by 8 kJ/mol or more, since exact exchange favours it. Other singlet molecules are restricted and untested. r²SCAN has no exact exchange, and usually puts barriers too low. Spin–orbit coupling is left out, but for the levels of free O, OH and halogen atoms, which are from separate first-order PBE0 runs in our DFT code.", "thermal_terms": "Ideal gases at 1 bar, of rigid rotors with unscaled harmonic vibrations, each in one conformer. The entropy of modes under about 100 cm⁻¹ is damped by Grimme's formula. All the methods share these terms.", "rates": "Transition-state theory from the free reactants over each saddle, with Eckart's tunnelling. That is in series with their meeting, as hard spheres 5 Å across, and with the products' parting, by detailed balance with such a meeting (or for a single product, with its falling apart at kT/h). They're forward rates, in the limit of high pressure, with any complex in a steady state. An error of 10 kJ/mol changes one eightfold at 300 °C. The shared entropies' error can be tenfold too, and isn't in the spread."}, "known_errors": ["Against measurements on small molecules, ωB97M-V missed three of our five marks. Its reaction enthalpies are off by 7 kJ/mol on average (8%) in 27 cases with no transition metal, which passed, and by 20 (24%) in 14 with one, which missed. Its 16 rates of abstraction are off threefold on average, which passed. Its 12 other rates are off twentyfold, and their changes between like cases by 106%, which missed. The worst are its only two of transition metals: Ti(NMe2)4 with NH3 is ten million times too slow, for no known reason, and Fe(CO)4 with H2, which changes spin, 20,000 times too fast. Its 20 activation energies are off by 7 kJ/mol (42%), which missed. In that order CCSD(T), which lacks that Ti case, is off by 6%, 16%, elevenfold, eightfold and 21%. Four more cases have no calculated rate. Nearly all the rates are of silanes and germanes, and none is of Mo, W, Ru, Rh or Ir, nor of an exchange between centres, a silylation, an addition to an oxo or a transfer of O.", "In 47 random cases with a rate, most of them small, a separate search from other random starts gave one over ten times higher in 1 (2%), by 300,000 times, and over ten times lower in 2.", "DFT refines only the potential's lowest saddle for a stage, unless that fails. "], "molecules": {"Ru(cymene)": {"repeated": "So it was repeated in ωB97X-V, which gave any structure and vibrations here. ", "spin": "triplet", "other_spins_over_it_kJ_mol": {"singlet, as one determinant that mixes spins (⟨S²⟩ is 1.01 in ωB97M-V), so the pure spin's gap can be twice this": {"ωB97M-V": 33.0, "PW6B95-D3(BJ)": 28.9, "PBE0-D3(BJ)": 31.7, "r²SCAN-D4": 36.2}}, "charges_e": ["Ru +0.19"], "dipole_D": 0.45, "symmetry_number": 1}, "GeH4": {"spin": "singlet", "reacting_bonds": ["Ge–H 1.53 Å, order 0.96"], "charges_e": ["Ge +0.24"], "dipole_D": 0.0, "symmetry_number": 12}, "RuH(cymene)(GeH3)": {"spin": "singlet", "reacting_bonds": ["Ru–Ge 2.42 Å, order 0.94", "Ru–H 1.61 Å, order 0.86"], "charges_e": ["Ru +0.25"], "dipole_D": 5.2, "symmetry_number": 1}}, "the_parted_bond_in_the_product": "Ge–H 2.47 Å, order 0.08", "reaction_enthalpy_at_298_K_kJ_mol": {"ωB97M-V": -187.0, "PW6B95-D3(BJ)": -186.5, "PBE0-D3(BJ)": -192.2, "r²SCAN-D4": -209.5, "range": "23.0 kJ/mol, 12% of their mean size", "signs": "agree"}, "of_which_zero_point_kJ_mol": 9.7, "reaction_entropy_at_298_K_J_mol_K": -160.0, "ωB97M-V_reaction_free_energy_at_1_bar_kJ_mol": {"100 °C": -126.7, "200 °C": -109.9, "300 °C": -93.3, "400 °C": -76.7}, "paths": [{"whole_spin": "singlet", "tries": 276, "path": "None was found, which doesn't show that the reaction is slow."}, {"whole_spin": "triplet", "tries": 76, "path": "The lowest found. A lower one may exist.", "stages": [{"saddle_between": "an intermediate with both the old and the new bonds and the product, by descents in DFT", "imaginary_mode_cm-1": "94i", "enthalpy_over_the_free_reactants_at_298_K_kJ_mol": {"ωB97M-V": -103.5, "PW6B95-D3(BJ)": -101.0, "PBE0-D3(BJ)": -112.8, "r²SCAN-D4": -133.6, "range": "32.6 kJ/mol, 29% of their mean size", "signs": "agree"}, "of_which_zero_point_kJ_mol": 3.5, "entropy_at_298_K_J_mol_K": -153.2, "parting": ["Ge–H 2.42 Å, order 0.11"], "forming": ["Ru–Ge 2.44 Å, order 0.98", "Ru–H 1.62 Å, order 0.84"], "charge_on_the_first_reactants_atoms_e": 0.33, "spin_on_them": 1.81, "structure_Å": "Ru 0.00 0.00 0.00; C 0.48 2.35 -2.44; H -0.41 2.04 -3.00; H 0.21 3.21 -1.81; H 1.24 2.69 -3.17; C 1.02 1.22 -1.60; C 0.92 -0.13 -2.04; H 0.41 -0.36 -2.98; C 1.45 -1.19 -1.26; H 1.33 -2.21 -1.61; C 2.09 -0.95 0.00; C 2.63 -2.13 0.81; H 3.41 -2.60 0.18; C 1.54 -3.18 1.06; H 1.96 -4.05 1.58; H 0.74 -2.75 1.70; H 1.07 -3.54 0.13; C 3.27 -1.71 2.13; H 4.11 -1.01 1.98; H 3.66 -2.60 2.65; H 2.53 -1.23 2.79; C 2.20 0.40 0.42; H 2.66 0.63 1.38; C 1.68 1.46 -0.37; H 1.74 2.48 0.01; Ge -1.44 -0.58 1.88; H -2.25 -1.88 1.63; H -1.55 0.29 -0.38; H -2.48 0.48 2.33; H -0.59 -0.88 3.15"}]}], "rates": {"whole_spin": "triplet", "caution": "Some of these results are doubtful; see the notes after them.", "°C": [100, 200, 300, 400], "log10_rate_constant_cm3_per_molecule_and_s": {"ωB97M-V": [-9.5, -9.5, -9.4, -9.4], "PW6B95-D3(BJ)": [-9.5, -9.5, -9.4, -9.4], "PBE0-D3(BJ)": [-9.5, -9.5, -9.4, -9.4], "r²SCAN-D4": [-9.5, -9.5, -9.4, -9.4], "range": [0.0, 0.0, 0.0, 0.0]}, "ωB97M-V_log10_chance_per_collision": [0.0, 0.0, 0.0, 0.0], "ωB97M-V_limited_at_300_°C_by": "the reactants' meeting, so this is only a ceiling, and the need to line up can make the real rate far lower", "ωB97M-V_tunnelling_factor_at_the_highest_saddle": [1.0, 1.0, 1.0, 1.0], "notes_on_the_results": {"caution": ["The singlet path has no rate, and may lie lower."]}}, "doubts": ["A single product has to lose its energy in collisions, so at a reactor's low pressure the rate can be far lower, or the product may fall apart in another way.", "Some of these results are doubtful; see the notes after them."], "notes_on_the_results": {"doubts": ["In DFT the triplet path stops at an intermediate, and the rest of the way wasn't followed, so a higher saddle may have been missed.", "The rate is the triplet path's, which the products in their lowest spins can reach only by a change of spin. That crossing wasn't calculated, and can make it far slower, unless they can first form in that spin at little cost.", "Its highest saddle lies below the free reactants in electronic energy, where transition-state theory overstates the rate.", "The singlet path has no rate, and may lie lower."]}, "run_times": ["search over shapes, conformers and spins, with the learned potential OrbMol-v2, 2 runs (25 to 30 atoms): 187 to 196 s each on 16 vCPUs (AMD EPYC, Intel Xeon).", "ωB97X-D3(BJ) relaxations and vibrations, and single points in four functionals, in PySCF, 3 runs (25 to 30 atoms): 4,644 to 7,091 s each on 16 vCPUs (AMD EPYC).", "search over shapes, conformers and spins, with the learned potential OrbMol-v2 (5 atoms): 10 s on 4 vCPUs (Intel Xeon).", "ωB97X-D3(BJ) relaxations and vibrations, and single points in four functionals, in PySCF (5 atoms): 24 s on 4 vCPUs (AMD EPYC).", "search for a reaction's path, with the learned potential OrbMol-v2, 3 runs (30 atoms): 1,068 to 2,555 s each on 16 vCPUs (AMD EPYC).", "ωB97X-D3(BJ) single points along a path, and a saddle search from its top, in PySCF (30 atoms): 33,079 s on 16 vCPUs (AMD EPYC).", "ωB97X-V relaxations and vibrations, and single points in four functionals, in PySCF (25 atoms): 3,333 s on 32 vCPUs (Intel Xeon)."]}